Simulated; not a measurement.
{"material": "amorphous Si₄₆La₂₆Sr₁₈Ti₁₀ oxide", "family": "silicate, aluminate and oxynitride glasses", "design": {"Al": 0, "Mg": 0, "Sr": 18, "La": 26, "Y": 0, "Sc": 0, "Ta": 0, "Ti": 10, "nitrogen": 0}, "nominal_atomic_percent": {"Si": 17.1, "La": 9.66, "Sr": 6.69, "Ti": 3.72, "O": 62.83}, "method": "One small cell of this glass, which a learned potential quenched from the melt. r²SCAN in the DFT code relaxed the atoms without spin, in a cell whose volume the potential had set, and HSE06 was run on the result. A gap lies between a cell's highest filled and lowest empty levels at Γ, so tail and defect states count. The formation energy is from the elements' crystals and O₂ and N₂ molecules, with no correction. The quench is many orders of magnitude faster than any real melt's, and the glass has no hydrogen or pores, so a deposited film may be denser or lighter. This composition may crystallise or unmix when it is really melted.", "check_against_measurements": "None of these values has been checked against measurements.", "atoms_in_the_cell": {"La": 8, "O": 51, "Si": 14, "Sr": 5, "Ti": 3}, "shows_crystalline_order": false, "formation_energy_ev_per_atom": -3.249, "r2scan_gap_ev": 3.555, "hse06_gap_ev": 4.84, "relaxation": {"converged": true, "steps": 8, "energy_change_ev": -0.163, "largest_force_left_ev_per_angstrom": 0.047}, "structure_from_the_learned_potential": {"cubic_cell_side_angstrom": 10.616, "positions_angstrom": {"La": [[0.834, 6.831, 2.602], [9.512, 9.492, 10.151], [6.864, 10.511, 4.224], [5.177, 0.531, 0.454], [4.111, 1.596, 6.708], [3.915, 4.757, 1.604], [5.972, 8.887, 8.081], [7.875, 2.517, 7.009]], "O": [[8.189, 7.384, 1.064], [5.666, 6.697, 1.667], [9.438, 1.098, 0.351], [8.784, 5.091, 6.927], [3.465, 5.603, 6.944], [10.271, 3.014, 7.389], [1.944, 8.331, 5.892], [2.29, 0.045, 7.207], [2.503, 3.346, 6.033], [5.515, 4.831, 8.564], [5.109, 4.9, 3.677], [3.502, 1.975, 2.017], [7.999, 7.718, 9.09], [5.168, 2.288, 4.015], [4.487, 0.315, 8.835], [5.675, 8.846, 10.476], [2.351, 5.641, 4.461], [7.581, 5.207, 10.252], [3.141, 7.232, 2.208], [1.135, 0.994, 2.215], [0.913, 5.331, 6.736], [3.324, 8.521, 8.188], [7.588, 9.102, 6.17], [3.288, 9.427, 0.353], [1.008, 9.254, 9.398], [10.355, 7.511, 4.559], [5.427, 3.97, 6.144], [8.649, 2.896, 2.097], [10.075, 3.954, 4.913], [3.575, 6.442, 10.359], [5.427, 3.649, 0.315], [7.249, 2.861, 9.189], [7.86, 5.813, 3.142], [10.195, 9.175, 6.619], [7.394, 3.551, 4.53], [9.331, 0.451, 2.941], [1.665, 3.438, 0.946], [5.822, 6.664, 6.59], [6.246, 1.088, 6.241], [8.414, 10.476, 8.255], [2.963, 1.059, 4.609], [0.659, 9.949, 4.246], [6.898, 8.183, 3.44], [8.967, 0.716, 5.773], [4.786, 10.546, 2.952], [7.134, 0.699, 1.722], [2.301, 1.143, 10.375], [0.116, 9.087, 1.774], [4.418, 9.368, 5.992], [10.028, 6.297, 10.129], [10.234, 4.948, 2.305]], "Si": [[8.607, 1.32, 1.704], [3.008, 9.255, 6.757], [2.32, 4.927, 5.891], [0.194, 10.372, 2.713], [4.002, 1.234, 3.44], [7.134, 7.044, 2.295], [5.09, 5.332, 7.086], [8.428, 6.619, 10.192], [10.168, 4.397, 6.531], [5.799, 3.733, 4.508], [6.422, 4.122, 9.749], [0.45, 8.713, 5.324], [2.036, 1.9, 1.167], [8.789, 10.051, 6.748]], "Sr": [[1.652, 6.791, 8.794], [0.745, 1.637, 5.515], [9.922, 3.744, 10.61], [8.064, 6.853, 5.479], [4.378, 7.341, 4.323]], "Ti": [[4.272, 7.79, 0.676], [8.942, 4.26, 3.353], [2.605, 10.119, 9.398]]}}, "structure_relaxed_by_dft": {"cubic_cell_side_angstrom": 10.616, "positions_angstrom": {"La": [[0.876, 6.837, 2.645], [9.514, 9.485, 10.141], [6.891, 10.548, 4.228], [5.165, 0.479, 0.459], [4.132, 1.599, 6.755], [3.937, 4.75, 1.667], [5.945, 8.875, 8.114], [7.871, 2.558, 6.979]], "O": [[8.207, 7.357, 1.061], [5.677, 6.679, 1.664], [9.426, 1.103, 0.347], [8.795, 5.083, 6.909], [3.485, 5.603, 6.877], [10.306, 3.016, 7.296], [1.948, 8.357, 5.873], [2.286, 0.048, 7.232], [2.505, 3.355, 5.962], [5.498, 4.889, 8.568], [5.109, 4.916, 3.74], [3.496, 1.946, 2.038], [8.018, 7.708, 9.101], [5.135, 2.299, 4.029], [4.483, 0.26, 8.849], [5.671, 8.846, 10.506], [2.334, 5.669, 4.416], [7.597, 5.194, 10.23], [3.162, 7.24, 2.21], [1.125, 0.99, 2.237], [0.918, 5.357, 6.697], [3.305, 8.514, 8.196], [7.584, 9.124, 6.16], [3.236, 9.354, 0.313], [0.979, 9.221, 9.349], [10.371, 7.504, 4.586], [5.476, 3.954, 6.175], [8.681, 2.911, 2.072], [10.074, 4.016, 4.859], [3.595, 6.431, 10.363], [5.412, 3.715, 0.323], [7.162, 2.867, 9.151], [7.826, 5.79, 3.157], [10.187, 9.183, 6.636], [7.399, 3.492, 4.522], [9.318, 0.454, 2.935], [1.667, 3.417, 0.972], [5.826, 6.668, 6.566], [6.222, 1.07, 6.232], [8.412, 10.466, 8.26], [2.972, 1.008, 4.637], [0.626, 9.962, 4.265], [6.94, 8.192, 3.42], [8.971, 0.724, 5.78], [4.803, 10.532, 2.975], [7.114, 0.757, 1.747], [2.292, 1.123, 10.402], [0.133, 9.084, 1.788], [4.417, 9.38, 6.028], [10.046, 6.274, 10.1], [10.199, 4.998, 2.269]], "Si": [[8.603, 1.332, 1.702], [3.0, 9.267, 6.774], [2.321, 4.937, 5.851], [0.181, 10.367, 2.727], [3.999, 1.222, 3.466], [7.142, 7.035, 2.292], [5.103, 5.331, 7.066], [8.452, 6.597, 10.187], [10.18, 4.415, 6.49], [5.806, 3.721, 4.522], [6.401, 4.148, 9.742], [0.442, 8.724, 5.344], [2.036, 1.879, 1.196], [8.78, 10.058, 6.748]], "Sr": [[1.642, 6.804, 8.771], [0.767, 1.634, 5.518], [9.951, 3.728, 0.013], [8.068, 6.867, 5.491], [4.384, 7.353, 4.362]], "Ti": [[4.26, 7.763, 0.692], [8.955, 4.282, 3.323], [2.576, 10.105, 9.418]]}}, "run_times": ["a learned potential's quench at 7 K/ps in LAMMPS, 4 melts to a run, 4 runs (398 to 401 atoms): 2,965 to 3,030 s each on 4 vCPUs (AMD EPYC).", "a learned potential's quench of 6 small cells in LAMMPS (81 atoms): 294 s on 4 vCPUs (AMD EPYC).", "r²SCAN relaxation, 6 runs (81 to 83 atoms): 55 to 161 s each on 16 vCPUs (Intel Xeon).", "r²SCAN single point, 6 runs (81 to 83 atoms): 8 to 16 s each on 16 vCPUs (Intel Xeon).", "HSE06 single point, 6 runs (81 to 83 atoms): 21 to 38 s each on 16 vCPUs (Intel Xeon)."]}